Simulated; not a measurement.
{"property": "how strain changes a point defect's energies", "host": "polar Hf0.5Zr0.5O2 with its cations ordered", "formula": "HfZrO4", "defect": "La on a site of Hf paired with an interstitial H", "symbol": "La_Hf–H_i", "method": "Plane-wave PAW DFT, in a supercell of 144 sites with one k-point away from Γ, Gaussian smearing of 0.01 eV and no symmetry, at 0 K and without vibrations, dispersion or spin–orbit coupling. Each charge starts from its own lowest site, structure and spin, which a search of many sites, rebonded shapes and random moves had found in r²SCAN and HSE06, without strain and with an older build. HSE06 relaxed the atoms to 0.005 eV/Å without strain, and to 0.01 at each strain of the series. DD-r²SCAN and r²SCAN each moved the atoms again, without strain. Each method has its own lattice and elastic constants, and its cutoff's middle is 510 eV in HSE06, 570 eV in DD-r²SCAN and 570 eV in r²SCAN. DD-r²SCAN is a dielectric-dependent global hybrid on r²SCAN, whose 20.5% of exact exchange is the inverse of r²SCAN's optical permittivity. Each relaxed cell was searched for lower electronic states. A strained one starts from the unstrained structure and magnetic order, so another form may come lower under strain. Dipoles come from the stress less the perfect supercell's, averaged over the defect's own symmetry. Charged formation energies have Kumagai and Oba's correction, with r²SCAN's static permittivity and its slope in the strain. Their dipoles take the band edge's own slope, in place of the program's estimated offset.", "known_error": "Against measurements, and as a share of their mean size, HSE06 missed the volumes of 12 dopants in Si, Ge, GaAs and diamond by 20% on average, the pressure shifts of 16 levels in Si, Ge, GaAs and InP by 19%, and the traceless dipoles of 6 defects in Si and diamond by 26%, with every clear sign right. Most of those levels' shifts are largely the band's own. No other host was checked, and so no oxide or nitride.", "definitions": "Strain and stress are positive in tension. The conventional cell's a lies along x and its b in the plane of x and y, and tensors are listed as xx, yy, zz, yz, xz and xy. The elastic dipole is minus the formation energy's slope in the strain, with the atoms' chemical potentials fixed. The relaxation volume is that energy's slope in the pressure, where 1 Å³ is 6.24 meV/GPa. It's the crystal's change of volume at a fixed number of sites. An atom's listed neighbours are only its nearest, and may leave out bonds that are over about a tenth longer. A charged defect's values depend on where its electrons go, and have the Fermi level tied to the valence band's top unless they name the conduction band. Where a strain splits either edge, dipoles and slopes take its mean, while the series takes the highest valence state and the lowest conduction one. Under biaxial strain the crystal is a film on the named plane with a free face, and under uniaxial stress a bar along the named direction with free sides, both by linear elasticity. The values hold only for the printed form and its copies under the host's symmetry. Any form on an unlike site or along an unlike bond wasn't strained, though it can lie close in energy and have slopes of the other sign.", "notes": ["By the search it can also take the charge +1 and +2, at which it wasn't strained."], "host_crystal": {"space_group": "Pc", "a_b_c_Å": {"HSE06": [5.256, 5.046, 5.072], "DD-r²SCAN": [5.242, 5.034, 5.059], "r²SCAN": [5.265, 5.051, 5.078]}, "β_in_HSE06_degrees": 90.2, "volume_per_atom_Å3": {"HSE06": 11.21, "DD-r²SCAN": 11.13, "r²SCAN": 11.25}, "bulk_modulus_GPa": {"HSE06": 215, "DD-r²SCAN": 227, "r²SCAN": 214}, "elastic_constants_in_HSE06_GPa": {"C11": 370, "C12": 141, "C13": 105, "C22": 415, "C23": 132, "C25": 3, "C33": 406, "C35": 3, "C44": 95, "C46": -2, "C55": 88, "C66": 130}, "band_gap_eV": {"HSE06": 5.63, "DD-r²SCAN": 6.36, "r²SCAN": 4.47}, "gap_under_pressure_meV_per_GPa": {"HSE06": 10.9, "DD-r²SCAN": 13.5, "r²SCAN": 13.0}, "dipole_to_add_per_unit_charge_for_the_conduction_band_in_HSE06_eV": [-0.3, 3.6, 4.3, 0.0, 0.6, 0.0]}, "states": [{"charge": 0, "net_spin_μB": 0, "structure_in_HSE06": {"point_group_within_0.1_Å": "1", "in_words": "One La has 7 O at 2.21 to 2.45 Å and 1 O at 2.94 Å, and lies 0.17 Å from a site of Hf, which in the perfect crystal has 7 neighbours at a mean 2.15 Å. One H lies between the sites, with 1 O at 0.97 Å.", "nearest_atoms_Å": ["La -1.42 -0.21 0.20", "H 1.42 0.21 -0.21", "O 0.70 0.77 -0.56", "O -2.20 1.66 -0.69", "O -2.78 -1.41 1.54", "O -0.67 0.78 2.24", "O -2.98 -1.41 -1.18", "O -0.10 -1.71 -1.20", "O 0.04 -1.67 1.50", "O -3.29 1.35 1.85"]}, "Bader_charges_and_volumes_in_HSE06": "La +2.19 e and 16.0 Å³; H +0.59 e and 1.5 Å³; the perfect host's Hf +2.78 e and 9.7 Å³; the perfect host's O -1.38 e and 11.9 Å³; the perfect host's Zr +2.74 e and 9.8 Å³", "elastic_dipole_eV": {"HSE06": [18.6, 21.9, 21.2, -0.4, 1.2, 2.1], "DD-r²SCAN": [20.0, 22.9, 21.7, -0.4, 1.3, 2.0], "r²SCAN": [19.0, 21.9, 21.0, -0.4, 1.1, 1.9]}, "relaxation_volume_Å3": {"HSE06": 15.2, "DD-r²SCAN": 15.1, "r²SCAN": 15.4}, "slopes_of_the_formation_energy": {"meV_per_%_of_biaxial_strain": {"(0 0 1)": {"HSE06": -282, "DD-r²SCAN": -299, "r²SCAN": -283}}, "meV_per_%_of_strain_under_uniaxial_stress": {"[1 0 0]": {"HSE06": -88, "DD-r²SCAN": -93, "r²SCAN": -89}}}}, {"charge": -2, "net_spin_μB": 0, "structure_in_HSE06": {"point_group_within_0.1_Å": "1", "in_words": "One La has 7 O at 2.31 to 2.49 Å and 1 H at 2.34 Å, and lies 0.22 Å from a site of Hf, which in the perfect crystal has 7 neighbours at a mean 2.15 Å. One H lies between the sites, with 1 Zr at 2.02 Å, 1 Hf at 2.15 Å, 4 O at 2.22 to 2.30 Å and 1 La at 2.34 Å. One O has 1 Zr at 2.06 Å, 1 Hf at 2.15 Å, 1 H at 2.25 Å, 1 Zr at 2.28 Å, 1 La at 2.31 Å and 2 O at 2.37 to 2.39 Å, and lies 0.79 Å from a site of O, which in the perfect crystal has 3 neighbours at a mean 2.11 Å. The host's other largest moves are O by 0.39 Å and O by 0.33 Å.", "nearest_atoms_Å": ["O -0.74 -0.13 -1.06", "H 0.20 -1.07 0.76", "La 0.54 1.20 0.33", "Zr 0.29 -1.35 2.75", "Zr 0.28 -1.33 -2.39", "Hf -1.89 -1.33 0.29", "O -0.86 -2.85 1.56", "O -1.48 -0.27 2.06", "O 1.94 -2.36 1.52", "Zr -2.22 1.21 -2.15", "O -0.87 2.50 1.63", "O 2.49 0.27 -0.58", "O 1.21 0.40 2.46", "O -1.42 -0.24 -3.33", "O -2.96 0.35 -0.34", "O 1.80 2.82 -1.05", "O -1.05 2.53 -1.04", "O 1.95 2.79 1.62"]}, "Bader_charges_and_volumes_in_HSE06": "La +2.15 e and 15.9 Å³; H -0.56 e and 5.7 Å³; O -1.37 e and 10.8 Å³", "elastic_dipole_eV": {"HSE06": [14.4, 23.1, 28.4, 6.1, -2.3, -1.0], "DD-r²SCAN": [16.1, 24.4, 30.0, 6.3, -2.5, -1.0], "r²SCAN": [15.2, 23.1, 28.8, 6.0, -2.4, -0.9]}, "relaxation_volume_Å3": {"HSE06": 16.1, "DD-r²SCAN": 16.6, "r²SCAN": 16.6}, "relaxation_volume_with_the_Fermi_level_at_the_conduction_band_Å3": {"HSE06": 12.6, "DD-r²SCAN": 12.2, "r²SCAN": 12.5}, "slopes_of_the_formation_energy": {"meV_per_%_of_biaxial_strain": {"(0 0 1)": {"HSE06": -209, "DD-r²SCAN": -225, "r²SCAN": -209}}, "meV_per_%_of_strain_under_uniaxial_stress": {"[1 0 0]": {"HSE06": -30, "DD-r²SCAN": -35, "r²SCAN": -32}}}}], "levels": [{"transition": "(0/-2)", "above_the_valence_band_eV": {"HSE06": 3.87, "DD-r²SCAN": 4.22, "r²SCAN": 3.03}, "growth_of_its_distance_from_the_valence_band_meV_per_GPa": {"HSE06": 3, "DD-r²SCAN": 4, "r²SCAN": 4}, "growth_of_its_distance_from_the_conduction_band_meV_per_GPa": {"HSE06": 8, "DD-r²SCAN": 9, "r²SCAN": 9}}], "agreement_of_the_methods": "Each of the defect's volumes and slopes has 3 methods. Of the 9 that aren't close to zero, they agree on every sign, and their range is a median 6% of the largest size. They agree on the order of the charges' volumes.", "series_in_HSE06": {"hydrostatic_pressure": {"volume_change_%": [-1.5, 0.0, 1.5], "pressure_GPa": [3.38, 0.0, -3.06], "band_gap_eV": [5.668, 5.627, 5.598], "charge_0": {"change_in_formation_energy_meV": [309, 0, -302], "mean_distance_from_La_to_its_7_nearest_O_Å": [2.361, 2.373, 2.385], "mean_distance_from_H_to_its_1_nearest_O_Å": [0.967, 0.968, 0.968]}, "charge_-2": {"change_in_formation_energy_meV": [337, 0, -314], "mean_distance_from_La_to_its_7_nearest_O_Å": [2.386, 2.398, 2.411], "mean_distance_from_H_to_its_1_nearest_Zr_Å": [2.011, 2.018, 2.027]}, "(0/-2)_above_the_valence_band_eV": [3.88, 3.86]}, "biaxial_strain_on_(0 0 1)": {"strain_%": [-2.0, -1.0, 0.0, 1.0, 2.0], "stress_GPa": [-10.21, -4.89, 0.0, 4.36, 8.01], "volume_change_per_unit_strain": 1.42, "band_gap_eV": [5.648, 5.638, 5.627, 5.625, 5.643], "rise_of_the_valence_top_beyond_its_mean_slope_meV": [0, -1, 0, -4, -19], "charge_0": {"change_in_formation_energy_meV": [576, 286, 0, -275, -528], "mean_distance_from_La_to_its_7_nearest_O_Å": [2.352, 2.362, 2.373, 2.384, 2.396], "mean_distance_from_H_to_its_1_nearest_O_Å": [0.969, 0.968, 0.968, 0.967, 0.967]}, "charge_-2": {"change_in_formation_energy_meV": [406, 210, 0, -204, -383], "mean_distance_from_La_to_its_7_nearest_O_Å": [2.377, 2.387, 2.398, 2.41, 2.423], "mean_distance_from_H_to_its_1_nearest_Zr_Å": [2.064, 2.041, 2.018, 2.0, 1.985]}}, "uniaxial_stress_along_[1 0 0]": {"strain_%": [-1.0, 0.0, 1.0], "stress_GPa": [-3.24, 0.0, 2.98], "volume_change_per_unit_strain": 0.55, "band_gap_eV": [5.607, 5.627, 5.648], "charge_0": {"change_in_formation_energy_meV": [90, 0, -85], "mean_distance_from_La_to_its_7_nearest_O_Å": [2.369, 2.373, 2.377], "mean_distance_from_H_to_its_1_nearest_O_Å": [0.967, 0.968, 0.968]}, "charge_-2": {"change_in_formation_energy_meV": [30, 0, -32], "mean_distance_from_La_to_its_7_nearest_O_Å": [2.393, 2.398, 2.404], "mean_distance_from_H_to_its_1_nearest_Zr_Å": [2.023, 2.018, 2.014]}}}, "run_times": ["HSE06 relaxation and search for lower states of the perfect supercell, in the DFT code (144 atoms): 38 s on one H100.", "HSE06 relaxation and search for lower states, in the DFT code, 2 runs (145 atoms): 40 to 50 s each on one H100.", "HSE06 relaxations and searches for lower states under strain of the perfect supercell, in the DFT code, 2 runs (144 atoms): 71 to 140 s each on one H200.", "HSE06 relaxations and searches for lower states under strain of the perfect supercell, in the DFT code (144 atoms): 72 s on one H100.", "HSE06 relaxations and searches for lower states under strain, in the DFT code, 2 runs (145 atoms): 263 to 280 s each on one H100.", "DD-r²SCAN relaxation and search for lower states of the perfect supercell, in the DFT code (144 atoms): 51 s on one H100.", "DD-r²SCAN relaxation and search for lower states, in the DFT code, 2 runs (145 atoms): 60 to 66 s each on one H100.", "r²SCAN relaxation and search for lower states of the perfect supercell, in the DFT code (144 atoms): 185 s on 8 vCPUs (AMD EPYC).", "r²SCAN relaxation and search for lower states, in the DFT code, 2 runs (145 atoms): 689 to 845 s each on 8 vCPUs (Intel Xeon)."]}